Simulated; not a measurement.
{"formula": "YMgO(BO3)", "space_group": "Pnma", "property": "phonon spectrum", "method": {"name": "harmonic phonons by finite displacements in r²SCAN", "program": "The DFT code for the forces and phonopy 4.13 for the interpolation, with our own scripts for the force constants and sums", "known_error": "In our tests of r²SCAN on insulators without moments, the highest optical frequency at Γ, without any longitudinal shift, was typically 1.3% from the measured one (91 crystals) and the entropy at 298 K 1.2% (62), with nine in ten within about 6 and 4%, but one soft polar mode was 30% too low."}, "notes": ["The force constants are from frozen waves at 8 distinct wavevectors, on a superlattice that is at least 6 Å across.", "The LO–TO splitting is from Born charges and ε∞ found by perturbation theory with r²SCAN.", "The optical frequencies at Γ are without the shift of the longitudinal modes.", "On a superlattice under 10 Å across the displacements may be off by 5% or more, since it has few of the long waves on which they rest.", "The sums over the modes are given whether or not the crystal survives to each temperature, and leave out anharmonicity and thermal expansion.", "An instability between the calculated wavevectors could be missed, as could a weak one to a uniform strain.", "The Debye temperature is that of a Debye spectrum with the same mean frequency, and can lie far from the usual one, which rests on the sound waves.", "The dispersion's lines are in the reciprocal axes of the conventional cell, and run from Γ up to the wave that doubles the primitive cell. A point with * is interpolated, which is least sure for the lowest branches, and can make a real mode imaginary. At ζ = 0 the longitudinal modes have their shift for that direction. On a superlattice under 10 Å across, a low mode with * can be off by half or more, as one was in our test of HfVGe.", "Wavevectors q are in the reciprocal axes of the conventional cell.", "The remaining notes are on the crystal's structure and ground state.", "The gap in r²SCAN is typically 20 to 30% too narrow, by our tests."], "structure": {"cell": {"a": 9.782, "b": 3.459, "c": 9.491}, "sites": [["Mg", "4c", 0.0884, 0.25, 0.1953], ["Y", "4c", 0.1203, 0.25, 0.5925], ["B", "4c", 0.1764, 0.25, 0.8821], ["O", "4c", 0.0104, 0.25, 0.386], ["O", "4c", 0.0404, 0.25, 0.8436], ["O", "4c", 0.2169, 0.25, 0.0224], ["O", "4c", 0.2732, 0.25, 0.7745]], "relaxed_in": "r²SCAN", "starting_structure": "a guess, made by putting other elements into a known structure and scaling its cell"}, "values": {"has_imaginary_modes": false, "highest_frequency_cm-1": 1376, "optical_frequencies_at_gamma_cm-1": [57, 60, 76, 78, 88, 110, 111, 124, 130, 139, 139, 144, 157, 168, 171, 183, 199, 200, 201, 208, 214, 226, 228, 229, 233, 235, 237, 240, 252, 256, 261, 265, 296, 298, 301, 306, 312, 342, 344, 365, 369, 409, 413, 414, 416, 433, 452, 474, 477, 492, 505, 514, 515, 551, 576, 591, 592, 593, 610, 616, 618, 642, 651, 652, 672, 740, 740, 741, 741, 915, 917, 919, 926, 1194, 1199, 1204, 1260, 1290, 1297, 1306, 1344], "highest_longitudinal_frequency_at_gamma_cm-1": 1376, "frequencies_at_zone_boundary_cm-1": {"q = (1/2, 0, 0)": [53, 53, 63, 63, 77, 77, 78, 78, 117, 117, 119, 119, 119, 119, 159, 159, 171, 171, 175, 175, 194, 194, 221, 221, 230, 230, 235, 235, 236, 236, 254, 254, 263, 263, 269, 269, 297, 297, 335, 335, 345, 345, 377, 377, 412, 412, 427, 427, 437, 437, 475, 475, 515, 515, 519, 519, 582, 582, 595, 595, 607, 607, 614, 614, 641, 641, 670, 670, 740, 740, 741, 741, 917, 917, 922, 922, 1196, 1196, 1259, 1259, 1282, 1282, 1355, 1355], "q = (0, 0, 1/2)": [54, 54, 67, 67, 71, 71, 79, 79, 114, 114, 126, 126, 136, 136, 151, 151, 177, 177, 183, 183, 193, 193, 219, 219, 230, 230, 236, 236, 242, 242, 257, 257, 261, 261, 265, 265, 295, 295, 318, 318, 335, 335, 355, 355, 410, 410, 435, 435, 451, 451, 475, 475, 515, 515, 528, 528, 577, 577, 594, 594, 600, 600, 624, 624, 649, 649, 659, 659, 740, 740, 741, 741, 916, 916, 923, 923, 1201, 1201, 1269, 1269, 1281, 1281, 1354, 1354], "q = (1/2, 0, 1/2)": [58, 58, 68, 68, 73, 73, 86, 86, 104, 104, 112, 112, 148, 148, 166, 166, 171, 171, 181, 181, 204, 204, 212, 212, 231, 231, 235, 235, 243, 243, 257, 257, 260, 260, 261, 261, 292, 292, 318, 318, 332, 332, 357, 357, 419, 419, 437, 437, 456, 456, 475, 475, 513, 513, 515, 515, 583, 583, 586, 586, 616, 616, 617, 617, 649, 649, 656, 656, 740, 740, 741, 741, 919, 919, 921, 921, 1202, 1202, 1263, 1263, 1273, 1273, 1361, 1361], "q = (0, 1/2, 1/2)": [78, 78, 99, 99, 120, 120, 132, 132, 155, 155, 162, 162, 177, 177, 197, 197, 219, 219, 239, 239, 246, 246, 258, 258, 262, 262, 269, 269, 273, 273, 277, 277, 279, 279, 288, 288, 326, 326, 327, 327, 339, 339, 348, 348, 406, 406, 413, 413, 427, 427, 429, 429, 521, 521, 535, 535, 582, 582, 591, 591, 596, 596, 620, 620, 631, 631, 644, 644, 780, 780, 781, 781, 907, 907, 916, 916, 1180, 1180, 1205, 1205, 1245, 1245, 1248, 1248], "q = (0, 1/2, 0)": [79, 79, 96, 96, 118, 118, 122, 122, 149, 149, 171, 171, 177, 177, 194, 194, 230, 230, 236, 236, 240, 240, 243, 243, 256, 256, 256, 256, 277, 277, 282, 282, 283, 283, 302, 302, 322, 322, 329, 329, 350, 350, 360, 360, 402, 402, 409, 409, 423, 423, 427, 427, 529, 529, 539, 539, 579, 579, 581, 581, 594, 594, 614, 614, 633, 633, 649, 649, 780, 780, 781, 781, 907, 907, 916, 916, 1180, 1180, 1204, 1204, 1245, 1245, 1248, 1248], "q = (1/2, 1/2, 1/2)": [87, 87, 87, 87, 126, 126, 126, 126, 164, 164, 164, 164, 190, 190, 190, 190, 225, 225, 225, 225, 249, 249, 249, 249, 268, 268, 268, 268, 277, 277, 277, 277, 281, 281, 281, 281, 324, 324, 324, 324, 346, 346, 346, 346, 410, 410, 410, 410, 427, 427, 427, 427, 528, 528, 528, 528, 587, 587, 587, 587, 605, 605, 605, 605, 640, 640, 640, 640, 780, 780, 780, 780, 911, 911, 911, 911, 1193, 1193, 1193, 1193, 1247, 1247, 1247, 1247], "q = (1/2, 1/2, 0)": [91, 91, 91, 91, 117, 117, 117, 117, 161, 161, 161, 161, 188, 188, 188, 188, 233, 233, 233, 233, 242, 242, 242, 242, 263, 263, 263, 263, 273, 273, 273, 273, 289, 289, 289, 289, 324, 324, 324, 324, 358, 358, 358, 358, 406, 406, 406, 406, 425, 425, 425, 425, 535, 535, 535, 535, 583, 583, 583, 583, 597, 597, 597, 597, 644, 644, 644, 644, 780, 780, 780, 780, 911, 911, 911, 911, 1192, 1192, 1192, 1192, 1247, 1247, 1247, 1247]}, "dispersion_cm-1": {"(ζ, 0, 0)": {"ζ = 0": [0, 0, 0, 57, 60, 76, 77, 88, 110, 111, 126, 130, 139, 139, 144, 157, 168, 171, 183, 200, 201, 202, 208, 222, 226, 228, 229, 233, 235, 237, 240, 252, 256, 261, 265, 296, 298, 306, 312, 342, 344, 356, 365, 395, 409, 413, 416, 419, 433, 452, 474, 477, 505, 514, 515, 533, 576, 589, 591, 593, 603, 610, 616, 618, 642, 652, 652, 672, 740, 741, 741, 741, 915, 917, 920, 926, 1194, 1199, 1260, 1265, 1290, 1297, 1306, 1376], "ζ = 1/4*": [29, 41, 58, 59, 64, 76, 77, 80, 109, 113, 113, 124, 129, 140, 151, 165, 166, 171, 182, 191, 195, 204, 206, 218, 228, 231, 232, 235, 237, 241, 244, 253, 255, 262, 264, 289, 296, 299, 322, 344, 344, 350, 368, 389, 409, 415, 420, 422, 433, 447, 475, 476, 509, 515, 515, 529, 578, 587, 592, 596, 602, 611, 613, 617, 641, 644, 662, 672, 740, 740, 741, 741, 915, 919, 919, 925, 1194, 1198, 1256, 1273, 1275, 1288, 1331, 1371], "ζ = 1/2": [53, 53, 63, 63, 77, 77, 78, 78, 117, 117, 119, 119, 119, 119, 159, 159, 171, 171, 175, 175, 194, 194, 221, 221, 230, 230, 235, 235, 236, 236, 254, 254, 263, 263, 269, 269, 297, 297, 335, 335, 345, 345, 377, 377, 412, 412, 427, 427, 437, 437, 475, 475, 515, 515, 519, 519, 582, 582, 595, 595, 607, 607, 614, 614, 641, 641, 670, 670, 740, 740, 741, 741, 917, 917, 922, 922, 1196, 1196, 1259, 1259, 1282, 1282, 1355, 1355]}, "(0, ζ, 0)": {"ζ = 0": [0, 0, 0, 60, 76, 77, 88, 110, 111, 121, 124, 130, 139, 139, 144, 157, 171, 172, 183, 199, 200, 201, 208, 214, 226, 228, 229, 235, 237, 240, 252, 256, 261, 263, 296, 298, 301, 306, 312, 316, 342, 344, 365, 369, 409, 413, 414, 416, 433, 452, 477, 492, 505, 514, 515, 551, 576, 588, 591, 592, 593, 610, 616, 618, 642, 651, 652, 672, 740, 741, 741, 776, 915, 917, 919, 926, 1194, 1199, 1204, 1260, 1290, 1297, 1306, 1344], "ζ = 1/4*": [84, 84, 88, 91, 107, 109, 111, 116, 128, 139, 156, 161, 171, 172, 188, 190, 194, 196, 206, 212, 215, 223, 228, 232, 233, 243, 244, 255, 259, 265, 273, 280, 283, 290, 291, 292, 301, 306, 317, 324, 343, 350, 363, 372, 391, 398, 412, 414, 418, 427, 457, 475, 509, 525, 534, 558, 565, 567, 588, 591, 598, 600, 606, 619, 639, 641, 644, 665, 761, 761, 763, 779, 906, 912, 915, 923, 1186, 1193, 1195, 1249, 1250, 1263, 1275, 1296], "ζ = 1/2": [79, 79, 96, 96, 118, 118, 122, 122, 149, 149, 171, 171, 177, 177, 194, 194, 230, 230, 236, 236, 240, 240, 243, 243, 256, 256, 256, 256, 277, 277, 282, 282, 283, 283, 302, 302, 322, 322, 329, 329, 350, 350, 360, 360, 402, 402, 409, 409, 423, 423, 427, 427, 529, 529, 539, 539, 579, 579, 581, 581, 594, 594, 614, 614, 633, 633, 649, 649, 780, 780, 781, 781, 907, 907, 916, 916, 1180, 1180, 1204, 1204, 1245, 1245, 1248, 1248]}, "(0, 0, ζ)": {"ζ = 0": [0, 0, 0, 57, 60, 76, 77, 88, 110, 111, 124, 130, 139, 140, 144, 157, 168, 171, 183, 199, 201, 208, 214, 222, 226, 228, 229, 233, 235, 237, 240, 252, 256, 261, 265, 296, 298, 301, 312, 318, 344, 363, 365, 369, 409, 413, 414, 433, 435, 452, 474, 477, 492, 514, 515, 551, 553, 591, 592, 593, 610, 616, 617, 623, 642, 651, 652, 672, 740, 741, 741, 741, 915, 917, 919, 926, 1194, 1204, 1260, 1262, 1290, 1297, 1344, 1357], "ζ = 1/4*": [28, 42, 60, 63, 73, 73, 74, 80, 103, 116, 116, 130, 135, 141, 147, 155, 172, 181, 182, 192, 193, 206, 209, 225, 229, 232, 232, 235, 237, 241, 243, 254, 258, 260, 264, 286, 295, 298, 317, 317, 340, 346, 360, 364, 405, 412, 431, 433, 445, 449, 475, 476, 506, 515, 515, 547, 560, 587, 589, 596, 602, 611, 618, 629, 646, 650, 651, 669, 740, 740, 741, 741, 915, 917, 921, 926, 1197, 1204, 1261, 1269, 1282, 1291, 1348, 1356], "ζ = 1/2": [54, 54, 67, 67, 71, 71, 79, 79, 114, 114, 126, 126, 136, 136, 151, 151, 177, 177, 183, 183, 193, 193, 219, 219, 230, 230, 236, 236, 242, 242, 257, 257, 261, 261, 265, 265, 295, 295, 318, 318, 335, 335, 355, 355, 410, 410, 435, 435, 451, 451, 475, 475, 515, 515, 528, 528, 577, 577, 594, 594, 600, 600, 624, 624, 649, 649, 659, 659, 740, 740, 741, 741, 916, 916, 923, 923, 1201, 1201, 1269, 1269, 1281, 1281, 1354, 1354]}}, "density_of_states": {"bin_width_cm-1": 100, "percent_of_modes": [6, 15, 23, 9, 9, 11, 8, 5, 0, 5, 0, 2, 6, 1]}, "mean_frequency_cm-1": 465, "mean_frequency_by_element_cm-1": {"Y": 206, "Mg": 275, "B": 886, "O": 473}, "debye_temperature_of_the_mean_frequency_K": 893, "widest_gap_cm-1": 254, "branch_groups": [{"branches": 68, "range_cm-1": [0, 672], "kinetic_energy_percent": {"O": 60, "Mg": 18, "Y": 18}}, {"branches": 4, "range_cm-1": [740, 782], "kinetic_energy_percent": {"B": 77, "O": 23}}, {"branches": 4, "range_cm-1": [904, 926], "kinetic_energy_percent": {"O": 99}}, {"branches": 8, "range_cm-1": [1180, 1376], "kinetic_energy_percent": {"B": 74, "O": 26}}], "zero_point_energy_meV_per_atom": 86.6, "vibrational_free_energy_meV_per_atom": {"50 K": 86, "100 K": 85, "200 K": 78, "298 K": 64, "600 K": -12, "1000 K": -164}, "vibrational_entropy_J_per_K_mol_atoms": {"50 K": 0.9, "100 K": 3.8, "200 K": 10.7, "298 K": 16.7, "600 K": 30.4, "1000 K": 42.1}, "isochoric_heat_capacity_J_per_K_mol_atoms": {"50 K": 2.2, "100 K": 6.7, "200 K": 13.2, "298 K": 16.9, "600 K": 21.8, "1000 K": 23.7}, "isochoric_specific_heat_at_298_K_J_per_g_K": 0.631, "mean_on_site_force_constant_N_per_m": {"Y": 291, "Mg": 137, "B": 600, "O": 283}, "rms_displacement_along_one_axis_at_298_K_Å": {"Y": 0.067, "Mg": 0.101, "B": 0.079, "O": 0.092}, "rms_displacement_along_one_axis_at_0_K_Å": {"Y": 0.035, "Mg": 0.058, "B": 0.053, "O": 0.058}, "rms_displacement_by_axis_at_298_K_Å": {"Y": {"a": 0.068, "b": 0.062, "c": 0.07}, "Mg": {"a": 0.101, "b": 0.114, "c": 0.087}, "B": {"a": 0.072, "b": 0.094, "c": 0.066}, "O": {"a": 0.076, "b": 0.12, "c": 0.073}}}, "ground_state": {"method": "r²SCAN", "program": "dft", "energy_above_hull_meV_per_atom": 60, "magnetic_order": "none"}, "notes_on_the_results": {"notes": ["The zone's boundary is listed only where a wave doubles the cell. The softest mode there has 60% of its kinetic energy on O and 30% on Y, and moves the atoms mostly along b. O moves furthest."]}, "run_times": {"this_property": ["r²SCAN single point, 29 runs (28 atoms, 32 k-points): 19 to 25 s each on 4 vCPUs (AMD EPYC), summing to 11 min.", "r²SCAN single point, 86 runs (56 atoms, 16 k-points): 9 to 20 s each on 16 vCPUs (AMD EPYC), summing to 22 min.", "r²SCAN DFPT permittivity and Born charges with their ground state (28 atoms, 32 k-points, further k-points of its own for the field's response): 17 s on 16 vCPUs (AMD EPYC).", "phonopy, phonon spectrum and thermal properties from given force constants (28 atoms): 13 s on 4 vCPUs (Intel Xeon).", "phonopy, phonon density of states from given force constants (28 atoms): 3 s on 4 vCPUs (Intel Xeon).", "phonopy, phonon dispersion from given force constants (28 atoms): 2 s on 4 vCPUs (Intel Xeon).", "Together these used 6.8 vCPU-hours."]}}